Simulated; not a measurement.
{"material": "amorphous Si₆₄Y₃₆ oxynitride with 6% N", "family": "silicate, aluminate and oxynitride glasses", "design": {"Al": 0, "Mg": 0, "Sr": 0, "La": 0, "Y": 36, "Sc": 0, "Ta": 0, "Ti": 0, "nitrogen": 6}, "nominal_atomic_percent": {"Si": 23.13, "Y": 13.01, "O": 60.03, "N": 3.83}, "method": "One small cell of this glass, which a learned potential quenched from the melt. r²SCAN in the DFT code relaxed the atoms without spin, in a cell whose volume the potential had set, and HSE06 was run on the result. A gap lies between a cell's highest filled and lowest empty levels at Γ, so tail and defect states count. The formation energy is from the elements' crystals and O₂ and N₂ molecules, with no correction. The quench is many orders of magnitude faster than any real melt's, and the glass has no hydrogen or pores, so a deposited film may be denser or lighter. This composition may crystallise, unmix or lose nitrogen when it is really melted.", "check_against_measurements": "None of these values has been checked against measurements.", "atoms_in_the_cell": {"N": 3, "O": 50, "Si": 19, "Y": 11}, "shows_crystalline_order": false, "formation_energy_ev_per_atom": -3.138, "r2scan_gap_ev": 4.598, "hse06_gap_ev": 5.56, "relaxation": {"converged": true, "steps": 9, "energy_change_ev": -0.122, "largest_force_left_ev_per_angstrom": 0.034}, "structure_from_the_learned_potential": {"cubic_cell_side_angstrom": 10.452, "positions_angstrom": {"N": [[4.337, 9.057, 8.565], [2.155, 10.052, 6.922], [2.647, 2.001, 5.528]], "O": [[5.994, 0.361, 2.645], [3.159, 5.114, 1.175], [3.795, 2.569, 10.357], [1.358, 3.074, 10.313], [5.473, 5.837, 6.069], [2.027, 0.527, 0.119], [5.653, 8.102, 0.432], [3.153, 8.582, 2.481], [3.744, 6.739, 9.731], [7.898, 2.223, 8.043], [7.667, 9.985, 4.653], [6.172, 7.05, 8.477], [9.308, 3.886, 1.877], [3.578, 1.542, 3.024], [4.586, 6.325, 3.039], [3.128, 3.968, 3.342], [10.057, 10.32, 9.39], [2.335, 1.911, 8.216], [9.84, 6.735, 8.521], [9.375, 4.198, 9.082], [3.236, 7.615, 4.881], [0.643, 9.688, 4.491], [4.608, 0.874, 7.273], [1.207, 4.793, 7.948], [4.83, 3.424, 5.072], [7.746, 7.235, 6.436], [10.426, 1.225, 6.146], [5.55, 4.05, 2.107], [0.936, 5.628, 10.362], [0.748, 9.135, 1.219], [1.005, 6.162, 2.615], [7.229, 4.837, 7.686], [2.464, 7.355, 7.3], [1.757, 8.706, 9.36], [9.886, 9.174, 6.654], [4.297, 4.125, 7.721], [8.273, 2.415, 3.765], [0.789, 6.671, 5.27], [9.178, 3.622, 6.41], [2.913, 5.178, 5.807], [7.61, 6.454, 1.095], [0.513, 4.213, 4.227], [6.954, 10.057, 7.888], [9.101, 6.196, 3.889], [0.105, 1.669, 2.345], [7.484, 8.599, 2.488], [5.413, 8.641, 4.027], [5.756, 0.715, 9.817], [7.962, 1.769, 1.189], [8.027, 8.919, 10.352]], "Si": [[3.579, 2.614, 4.266], [6.597, 9.614, 3.456], [2.341, 6.713, 5.837], [7.224, 7.999, 0.957], [5.426, 10.419, 8.386], [0.617, 10.167, 6.076], [4.987, 7.705, 9.44], [2.705, 8.811, 7.997], [9.033, 2.3, 2.325], [4.17, 4.868, 2.408], [4.106, 7.831, 3.553], [2.397, 1.951, 9.868], [3.031, 1.12, 6.917], [0.229, 5.768, 3.975], [0.879, 9.823, 10.209], [8.415, 3.756, 7.84], [6.662, 6.234, 7.115], [4.429, 4.572, 6.206], [0.077, 5.383, 8.99]], "Y": [[0.923, 3.401, 6.234], [7.646, 5.016, 2.585], [1.101, 3.974, 1.828], [8.595, 8.365, 8.263], [3.018, 4.667, 9.362], [8.031, 0.752, 9.726], [5.39, 1.841, 1.326], [9.048, 8.214, 4.839], [2.075, 7.241, 0.95], [1.719, 0.076, 2.759], [8.293, 1.531, 5.763]]}}, "structure_relaxed_by_dft": {"cubic_cell_side_angstrom": 10.452, "positions_angstrom": {"N": [[4.353, 9.074, 8.564], [2.176, 10.093, 6.938], [2.66, 2.038, 5.552]], "O": [[6.03, 0.339, 2.665], [3.15, 5.114, 1.169], [3.828, 2.533, 10.371], [1.376, 3.067, 10.319], [5.518, 5.846, 6.042], [2.036, 0.518, 0.108], [5.674, 8.087, 0.406], [3.163, 8.574, 2.417], [3.728, 6.745, 9.71], [7.82, 2.238, 8.058], [7.649, 9.912, 4.669], [6.171, 7.07, 8.462], [9.27, 3.891, 1.941], [3.609, 1.513, 3.055], [4.541, 6.31, 3.061], [3.098, 3.932, 3.321], [10.075, 10.33, 9.356], [2.362, 1.95, 8.231], [9.796, 6.697, 8.559], [9.378, 4.145, 9.07], [3.146, 7.692, 4.837], [0.673, 9.722, 4.499], [4.637, 0.913, 7.297], [1.199, 4.782, 7.951], [4.838, 3.445, 5.052], [7.77, 7.251, 6.451], [10.412, 1.216, 6.181], [5.537, 4.061, 2.125], [0.898, 5.604, 10.376], [0.73, 9.135, 1.188], [1.003, 6.179, 2.636], [7.246, 4.869, 7.7], [2.452, 7.39, 7.277], [1.749, 8.7, 9.341], [9.937, 9.161, 6.658], [4.317, 4.153, 7.689], [8.302, 2.301, 3.811], [0.763, 6.649, 5.294], [9.127, 3.583, 6.408], [2.948, 5.228, 5.76], [7.651, 6.451, 1.005], [0.51, 4.206, 4.225], [6.977, 10.061, 7.883], [9.099, 6.203, 3.886], [0.113, 1.682, 2.329], [7.451, 8.528, 2.5], [5.382, 8.624, 4.029], [5.789, 0.683, 9.841], [7.947, 1.8, 1.21], [8.054, 8.953, 10.376]], "Si": [[3.581, 2.617, 4.27], [6.588, 9.569, 3.462], [2.329, 6.736, 5.814], [7.242, 8.0, 0.933], [5.459, 10.432, 8.387], [0.64, 10.182, 6.083], [4.985, 7.703, 9.426], [2.727, 8.833, 7.987], [9.029, 2.292, 2.363], [4.141, 4.857, 2.411], [4.074, 7.829, 3.531], [2.414, 1.949, 9.879], [3.059, 1.159, 6.934], [0.221, 5.763, 3.986], [0.884, 9.829, 10.183], [8.389, 3.743, 7.845], [6.677, 6.255, 7.115], [4.445, 4.601, 6.182], [0.056, 5.348, 8.996]], "Y": [[0.87, 3.381, 6.232], [7.623, 5.09, 2.55], [1.07, 3.996, 1.808], [8.637, 8.389, 8.296], [3.032, 4.645, 9.337], [8.058, 0.786, 9.749], [5.415, 1.818, 1.34], [9.052, 8.206, 4.876], [2.041, 7.236, 0.92], [1.72, 0.06, 2.738], [8.254, 1.482, 5.803]]}}, "run_times": ["a learned potential's quench at 7 K/ps in LAMMPS, 4 melts to a run, 4 runs (399 to 401 atoms): 3,292 to 4,205 s each on 4 vCPUs (AMD EPYC).", "a learned potential's quench of 6 small cells in LAMMPS (83 atoms): 207 s on 4 vCPUs (AMD EPYC).", "r²SCAN relaxation, 6 runs (80 to 83 atoms): 30 to 98 s each on 16 vCPUs (Intel Xeon).", "r²SCAN single point, 6 runs (80 to 83 atoms): 6 to 21 s each on 16 vCPUs (AMD EPYC, Intel Xeon).", "HSE06 single point, 6 runs (80 to 83 atoms): 16 to 33 s each on 16 vCPUs (Intel Xeon)."]}